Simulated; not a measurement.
{"material": "P4/mmm CoPt(001) on Fm-3m MnS(100)", "family": "metals on semiconductors and insulators", "design": {"substrate": "MnS", "film": "CoPt", "fit": 1}, "method": "One abrupt interface between two stoichiometric slabs in vacuum, at 0 K, with the film strained to the substrate. Indices are on the axes of each space group's standard setting. Each crystal was relaxed beforehand in r²SCAN+rVV10 in VASP. The learned potential PET-MAD ranked its faces and endings, and with D3 chose the arrangement, and but for magnetic metals and some other magnets set the film's thinning and inner displacements and each slab's far face, which DFT holds as they are. r²SCAN+rVV10 in our DFT code (PAW, 480 eV, dipole correction) relaxed up to 6 Å on each side of the interface, and the same atoms of each slab alone, for up to three pairs of endings. The values are those of the pair with the highest work of separation less the cost of its two cuts, which is the potential's less what the bare slabs gain in DFT. Band edges are those of the unstrained bulk crystals in HSE06, plus any spin–orbit shift from r²SCAN in VASP, lined up by the atoms' potentials in each slab's middle, and followed to the interface along any field there.", "check_against_measurements": {"summary": "The barriers were compared with published measurements on 249 pairs, whatever face was measured and with a pair's two barriers related by its measured gap, and were 0.45 eV off for electrons and 0.53 for holes (root mean square), with the largest misses on wide gaps. Their differences between two substrates under one metal beat predicting none, though for electrons only narrowly without the gaps of over 5 eV, but those between two metals on one substrate didn't: they were 0.44 eV off against 0.38, though 70% of those measured at 0.2 eV or more had the right sign. The works were compared with those of 62 pairs, mostly from liquid drops on ceramics or glass and then raised by 28% (the median by which the solid metals' calculated surface energies exceed their liquids' measured surface tensions), and were 0.76 J/m² too high on average, most of all on nitrides, SiC and diamond, and their differences were worse than predicting none (1.04 against 0.54 J/m²). The dipole is unchecked. Where two metals' barriers were calculated to differ by 0.65 eV or more, the measured difference was typically a third of that, so a ranking of metals is the calculation's, and may not hold in real contacts. The 25 electron barriers that were calculated at 0.6 eV or less, with 1.5 eV or more for holes, were 0.5 eV too low on average. About a fifth of the library was added after this comparison: most of its magnets, ordered alloys and semimetals, every crystal of over 24 atoms, and those with Pr, Nd or a noble gas. Eleven electron barriers with those metals, seven of them Cr's, were then 0.77 eV off, or 0.43 without Cr on BN, which was 2.2 eV too low. Three more were stopped unfinished.", "properties": {"electron barrier": {"bar": "missed, with an error in a change of substrate of 0.63 eV, against a bar of 0.40 and 1.31 for predicting no change", "least_change_taken_as_resolved": "0.65 eV"}, "hole barrier": {"bar": "missed, with an error in a change of substrate of 0.80 eV, against a bar of 0.40 and 1.71 for predicting no change", "least_change_taken_as_resolved": "0.8 eV"}}, "failed": {"a barrier's change between two metals on one substrate": "an error of 0.44 eV, against a bar of 0.40 and 0.38 for predicting no change", "work of separation": "an error in a change of 1.04 J/m², against a bar of 0.45 and 0.54 for predicting no change"}}, "known_limit": "Against measurements of liquid metals on crystals with a gap, this method's works of separation did worse than predicting no change. They are those of ideal, clean faces, and can be many times the measured ones, above all on diamond, SiC and nitrides. Our DFT code often warns that a k-mesh, which is shifted off Γ, lacks the crystal's symmetry. For 107 bulk crystals with that warning, the HSE06 gaps were within 0.1 eV of VASP's. Its effect on the slabs is untested.", "warnings": ["HSE06 can miss a magnet's gap by over 1 eV. It makes those of iron(III)'s and chromium(III)'s oxides too wide, and those of manganese(II)'s compounds too narrow.", "Only one relative direction of the two magnets' spins was tried.", "Nothing tests how far the two crystals would react in time, or whether this interface could be grown. Other faces, endings or oxygen contents can give very different values."], "substrate": {"formula": "MnS", "space_group": "Fm-3m", "lattice_lengths_A": [5.145, 5.145, 5.145], "face": "(100)", "cells_in_the_ending": 1, "outer_planes_before_relaxing": "Mn₂S₂, Mn₂S₂ at 2.6 Å", "on_the_relaxed_bare_face": "each element's outermost atom lies at a depth of 0.0 Å for S and 0.2 Å for Mn", "space_group_note": "The group is that without the spins. The cell was relaxed in a magnetic order of lower symmetry.", "hse06_gap_eV": 2.82, "r2scan_rvv10_gap_without_spin_orbit_coupling_eV": 1.64, "spin_orbit_coupling_included": false, "bare_ionisation_energy_eV": 5.32, "bare_electron_affinity_eV": 2.5}, "film": {"formula": "CoPt", "space_group": "P4/mmm", "lattice_lengths_A": [2.672, 2.672, 3.711], "face": "(001)", "cells_in_the_ending": 1, "outer_planes_before_relaxing": "Co, Pt at 1.9 Å", "on_the_relaxed_bare_face": "each element's outermost atom lies at a depth of 0.0 Å for Co and 1.9 Å for Pt", "note": "The lattice lengths are the unstrained crystal's, and the bare levels the strained film's.", "bare_work_function_eV": 4.71}, "fit": "4 cells of CoPt(001) on 1 of MnS(100), with [110] along [011], in 26.5 Å² and 60 atoms; the film is strained by −3.5% and −3.9% in the plane and +4.1% along its normal", "values": {"electron_barrier_eV": 0.83, "hole_barrier_eV": 1.99, "work_of_separation_J_per_m2": 2.14, "shortest_distance_across_A": 2.48, "interface_dipole_eV": 1.37}, "standard_errors": {}, "definitions": {"electron_barrier_eV": "The substrate's conduction edge less the Fermi level.", "hole_barrier_eV": "The Fermi level less the substrate's valence edge.", "work_of_separation_J_per_m2": "The energy to part the interface into two relaxed slabs, with the film still strained.", "shortest_distance_across_A": "The shortest distance between an atom of the substrate and one of the film.", "interface_dipole_eV": "How far joining raises the film's levels against the substrate's, from where a common vacuum level puts them."}, "search": ["the learned potential PET-MAD, with D3's dispersion, relaxed 32 placings of 2 pairs of endings, and has a work of separation of 2.52 J/m² for this one", "MnS ends, before relaxing and in one cell of its face, in Mn₂S₂, Mn₂S₂ at 2.6 Å", "CoPt ends, before relaxing and in one cell of its face, in Co, Pt at 1.9 Å", "the potential has no spin, and was given Mg in place of Mn and Ni in place of Co", "in the search, ferromagnetic CoPt kept its bulk's structure throughout"], "other_endings": ["in the same DFT with CoPt ending in Pt, Co at 1.9 Å, which ranks 0.67 J/m² behind: electron barrier 1.64 eV, hole barrier 1.18 eV, dipole +1.06 eV and work of separation 1.57 J/m², with a bare work function of 5.20 eV for CoPt and Pt–S nearest across (its joined cell's furthest atom, of Pt, moved 0.17 Å)"], "bonding": "shortest distance across 2.48 Å (Co–S, the film's atom first); contacts within 1.17 times their covalent radii and 0.7 Å of both atoms' shortest: Co–S 30.2 per nm² at 2.48–2.50 Å, Co–Mn 30.2 per nm² at 2.55–2.72 Å", "magnetism": ["bulk MnS is antiferromagnetic, with 4.3 µB on Mn, which came lowest from 3 collinear starts in VASP's r²SCAN before it was relaxed, by 76 meV for each magnetic atom; longer and non-collinear orders weren't tried, and the real crystal's may differ", "in our DFT code's spheres, which differ from VASP's, its magnetic atoms nearest the interface have 3.8 to 4.0 µB on Mn, against 4.3 µB on Mn at the bare face; inside the slab they have 4.3 µB on Mn", "MnS's cells are counted as magnetic ones, and its slab's moments needn't cancel", "with spins started as in the bulk, the joined cell has 35.9 µB, and its parts 37.5"], "moments_of_the_structures_atoms_bohr_magnetons": [4.29, 0.03, -4.29, -0.03, 4.3, -0.01, -4.3, 0.01, 4.29, 0.0, -4.29, -0.0, 4.28, -0.0, -4.28, 0.0, 4.26, 0.0, -4.28, 0.0, 4.27, -0.01, -4.25, 0.01, 3.84, 0.01, -4.01, 0.05, 0.28, 2.18, 0.35, 2.12, 0.33, 2.11, 0.34, 1.91, 0.28, 2.18, 0.35, 2.12, 0.34, 2.11, 0.33, 1.7, 0.28, 2.18, 0.35, 2.12, 0.35, 2.11, 0.28, 1.82, 0.28, 2.18, 0.34, 2.12, 0.35, 2.11, 0.28, 1.84], "structure": {"cell_A": [[3.646, 0.0, 0.0], [0.0, 7.261, 0.0], [0.0, 0.0, 44.8]], "symbols": "Mn S Mn S Mn S Mn S Mn S Mn S Mn S Mn S Mn S Mn S Mn S Mn S Mn S Mn S Pt Co Pt Co Pt Co Pt Co Pt Co Pt Co Pt Co Pt Co Pt Co Pt Co Pt Co Pt Co Pt Co Pt Co Pt Co Pt Co", "substrate_atoms": 28, "positions_from_the_learned_potential_A": [[3.64, 3.57, 7.18], [1.82, 5.38, 6.99], [3.64, 7.2, 7.17], [1.82, 1.75, 6.99], [1.82, 5.38, 9.61], [3.65, 7.2, 9.69], [1.82, 1.75, 9.61], [3.65, 3.57, 9.69], [0.0, 7.2, 12.26], [1.82, 1.75, 12.26], [0.0, 3.57, 12.26], [1.82, 5.38, 12.26], [1.82, 1.77, 14.84], [0.0, 3.58, 14.84], [1.82, 5.4, 14.84], [0.0, 7.21, 14.84], [0.0, 3.6, 17.41], [1.82, 5.41, 17.41], [-0.0, 7.23, 17.41], [1.82, 1.78, 17.41], [1.83, 5.41, 19.97], [0.0, 7.22, 20.03], [1.83, 1.78, 19.97], [0.0, 3.6, 20.03], [0.01, 7.22, 22.46], [1.83, 1.78, 22.78], [0.01, 3.59, 22.46], [1.83, 5.41, 22.78], [0.02, 7.21, 37.81], [1.84, 7.21, 35.88], [0.02, 7.21, 33.95], [1.84, 7.21, 32.02], [0.02, 7.21, 30.09], [1.84, 7.21, 28.15], [0.02, 7.21, 26.22], [1.84, 7.21, 24.29], [0.02, 3.58, 37.81], [1.84, 3.58, 35.88], [0.02, 3.58, 33.95], [1.84, 3.58, 32.02], [0.02, 3.58, 30.09], [1.84, 3.58, 28.15], [0.02, 3.58, 26.22], [1.84, 3.58, 24.29], [1.84, 1.77, 37.81], [0.02, 1.77, 35.88], [1.84, 1.77, 33.95], [0.02, 1.77, 32.02], [1.84, 1.77, 30.09], [0.02, 1.77, 28.15], [1.84, 1.77, 26.22], [0.02, 1.77, 24.29], [1.84, 5.4, 37.81], [0.02, 5.4, 35.88], [1.84, 5.4, 33.95], [0.02, 5.4, 32.02], [1.84, 5.4, 30.09], [0.02, 5.4, 28.15], [1.84, 5.4, 26.22], [0.02, 5.4, 24.29]], "relaxed_positions_A": [[3.64, 3.57, 7.18], [1.82, 5.38, 6.99], [3.64, 7.2, 7.17], [1.82, 1.75, 6.99], [1.82, 5.38, 9.61], [3.65, 7.2, 9.69], [1.82, 1.75, 9.61], [3.65, 3.57, 9.69], [0.0, 7.2, 12.26], [1.82, 1.75, 12.26], [0.0, 3.57, 12.26], [1.82, 5.38, 12.26], [1.82, 1.77, 14.84], [0.0, 3.58, 14.84], [1.82, 5.4, 14.84], [0.0, 7.21, 14.84], [0.0, 3.6, 17.41], [1.82, 5.41, 17.41], [0.0, 7.23, 17.41], [1.82, 1.78, 17.41], [1.82, 5.4, 20.01], [0.0, 7.2, 19.99], [1.82, 1.73, 20.02], [0.0, 3.57, 19.95], [0.01, 7.24, 22.48], [1.83, 1.8, 22.62], [0.01, 3.62, 22.35], [1.83, 5.39, 22.62], [0.01, 7.22, 37.84], [1.84, 7.22, 35.91], [0.01, 7.22, 33.98], [1.84, 7.22, 32.05], [0.01, 7.22, 30.11], [1.84, 7.22, 28.19], [0.01, 7.23, 26.31], [1.84, 7.23, 24.32], [0.01, 3.59, 37.84], [1.84, 3.59, 35.91], [0.01, 3.59, 33.98], [1.84, 3.59, 32.05], [0.01, 3.59, 30.11], [1.84, 3.59, 28.19], [0.01, 3.59, 26.29], [1.84, 3.6, 24.33], [1.84, 1.78, 37.84], [0.01, 1.78, 35.91], [1.84, 1.78, 33.98], [0.01, 1.78, 32.05], [1.84, 1.78, 30.11], [0.01, 1.78, 28.19], [1.84, 1.78, 26.24], [0.01, 1.74, 24.32], [1.84, 5.41, 37.84], [0.01, 5.41, 35.91], [1.84, 5.41, 33.98], [0.01, 5.41, 32.05], [1.84, 5.41, 30.11], [0.01, 5.4, 28.19], [1.84, 5.41, 26.25], [0.01, 5.46, 24.33]], "largest_force_eV_per_A": 0.049}, "run_times": ["structure search with the learned potential PET-MAD and D3 (60 atoms): 77 s on 16 vCPUs (Intel Xeon).", "r²SCAN+rVV10 potentials and edges of a bulk crystal in our DFT code (4 atoms): 8 s on 16 vCPUs (AMD EPYC).", "HSE06 band edges of a bulk crystal in our DFT code (4 atoms): 10 s on 16 vCPUs (Intel Xeon).", "r²SCAN+rVV10 relaxation of a slab in our DFT code, 4 runs (28 to 60 atoms): 45 to 1,325 s each on 16 vCPUs (AMD EPYC, Intel Xeon).", "r²SCAN+rVV10 single point of a slab in our DFT code, 5 runs (28 to 60 atoms): 71 to 1,911 s each on 16 vCPUs (AMD EPYC, Intel Xeon).", "r²SCAN+rVV10 relaxation of a slab in our DFT code (32 atoms): 827 s on 16 vCPUs (Intel Xeon)."]}